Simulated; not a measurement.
{"property": "cleavage", "host": "CdSe", "host_structure": "zinc-blende", "plane": "(1 1 0)", "series": ["The cleavage of zinc-blende CdSe", "The cleavage of zinc-blende crystals on (1 1 0)"], "definition": "The work of separation is the energy to part the crystal at a cut, per unit area, and so is the sum of the two new faces' energies. The rigid one moves the two sides apart with no atom relaxed, and the traction is its slope with the opening. The cut is the one with the lowest relaxed work that was found in the plane's own cell, and the lowest work also counts any wider cell that was searched. Griffith's toughness is the stress intensity at which a sharp mode-I crack on this plane releases the lowest work, by anisotropic elasticity in plane strain. It is given as a range over the directions of the crack's front. It leaves out lattice trapping and plastic flow, so a ductile metal's real toughness is far higher. The z axis is the plane's normal, so a slab's upper face is (1 1 0).", "method": "r²SCAN in VASP 6.6.1 (a patched build), on 18 atoms that are 19.5 Å thick, in a cell of 4.33 × 6.13 Å, with about 12.5 Å of vacuum once they're apart. The learned potential PET-MAD ranked 2 cuts of the plane's own cell, and searched the lowest for other forms, in 34 relaxations from shakes and bursts of heat. It searched 3 doubled cells and the 2×2 one likewise, for reconstructions and stepped cuts, in 1567 more. r²SCAN then relaxed the starts that are listed, and every value and structure here is DFT's. No atom was added or removed, and a reconstruction of a longer period would be missed. Proposed forms in which a layer peels off were left out, since in a metastable crystal they begin another phase. So were clean faces on which the search's heat or hard shakes had put an atom on another element's site, or sunk one metal below another, which takes diffusion. The slab's middle, with 6 of its atoms, was held as in the crystal. The rest was relaxed on 18 k-points, and the energy is on 50 k-points, with Gaussian smearing of 0.1 eV and, where its faces differ, a dipole correction. A relaxation had that only if the slab has a gap and its two vacuum levels differ by over 1 eV. The closed cell has the same points in the plane, and its cut was opened by lengthening its third vector, with fewer points along that as it opens. All values are from plane waves to 600 eV and the PAW datasets Cd_GW and Se_GW. Stresses were corrected for the basis's Pulay stress. Moments, parallel on each face, were tried on the atoms that lose bonds, in the rigid cut and in any low slab with a gap under 0.6 eV. A magnetic state is given if it's over 4 meV lower, so where moments are just setting in, a traction can be too high by a few per cent of the peak. PBEsol and r²SCAN+rVV10 repeated the key energies, and the traction at r²SCAN's peak, as single points on its structures, strained to their own lattices, but for r²SCAN+rVV10, which is on r²SCAN's. HSE06 repeated the relaxed work on the unstrained structures and 8 k-points, with r²SCAN's change to the finer mesh added. The other functionals had the starting moments of r²SCAN's magnetic states, and tried no others. Bader's charges are from critic2. Neighbours are listed out to 3.24 Å, or to 1.22 times the nearest one's distance if that is more, and gaps are those on the k-mesh. There is no spin–orbit coupling, zero-point motion or temperature.", "known_errors": "On the cases calculated so far, the main method missed its check against published measurements, most of them taken from abstracts or at second hand: Griffith's toughness was off by 31% (0.18 MPa√m) at the median of 37 measured planes of brittle crystals, and too low in 25, and the order was right in 92% of the pairs whose measurements differ by over 30%. The plane of lowest toughness was one that is seen to cleave most readily in 36 of 47 crystals. In a sample of planes, a finer k-mesh or a thicker slab moved the work by under 1%, but by 3% where a face reconstructs deeply. Single points in a second code, our DFT code, on the same structures gave most works within 2%, and all within about 4%. With dispersion a slab still attracts its images: twice the vacuum raised such functionals' works by up to 0.013 J/m², which is 3% of a layered crystal's. A harder search of the wider cells was then added wherever a wider form competes, except in metallic elements, but such a plane may have a still lower one. The traction is that of the cut of the lowest rigid work, and on the learned potential another cut's peak is over 10% lower in 4% of planes.", "rigid_work_of_separation_J_per_m2": {"r2SCAN": 1.249, "PBEsol": 1.222, "r2SCAN+rVV10": 1.469}, "relaxed_work_of_separation_J_per_m2": {"r2SCAN": 0.73, "PBEsol": 0.685, "r2SCAN+rVV10": 0.936, "HSE06": 0.636}, "agreement_on_the_lowest_work": "The methods span 0.3 J/m², or 40% of their mean size.", "peak_traction_GPa": {"r2SCAN": 8.39, "PBEsol": 8.6, "r2SCAN+rVV10": 9.06}, "agreement_on_the_traction": "The methods span 0.67 GPa, or 8% of their mean size.", "opening_at_the_peak_r2SCAN_ang": 0.6, "Griffith_toughness_r2SCAN_MPa_sqrt_m": [0.178, 0.197], "stiffness_along_the_normal_r2SCAN_GPa": 77, "cut": {"bonds_broken_in_the_cell": "2 Cd–Se of 2.65 Å", "outermost_atoms": "1 Cd + 1 Se on both faces", "gap_between_its_atomic_planes_ang": 2.17, "bonds_broken_per_nm2": 7.5, "rigid_work_per_broken_bond_r2SCAN_eV": 1.04}, "perfect_crystal_r2SCAN": {"space_group": "F-43m (216)", "conventional_cell_to_which_the_indices_refer": {"a_ang": 6.13}, "gap_eV": 1.03, "atoms": [{"element": "Cd", "neighbours_ang": "4 Se at 2.654", "bader_charge_e": 0.8}, {"element": "Se", "neighbours_ang": "4 Cd at 2.654", "bader_charge_e": -0.8}]}, "rigid_opening_r2SCAN": {"columns": ["opening_ang", "energy_J_per_m2", "traction_GPa", "gap_eV"], "rows": ["0 | 0.0 | 0.0 | 1.03", "0.15 | 0.037 | 4.51 | 1.0", "0.3 | 0.126 | 7.02 | 0.98", "0.45 | 0.241 | 8.17 | 0.96", "0.6 | 0.366 | 8.39 | 0.95", "0.8 | 0.53 | 7.84 | 0.93", "1.05 | 0.71 | 6.52 | 0.92", "1.4 | 0.903 | 4.53 | 0.92", "1.9 | 1.072 | 2.42 | 0.94", "2.6 | 1.182 | 0.93 | 0.98", "3.6 | 1.232 | 0.24 | 1.03", "apart | 1.249 | – | 1.09"]}, "starts_on_the_coarser_mesh_r2SCAN": [{"start": "the rigid cut", "work_J_per_m2": 0.73, "ended": "as the one given"}, {"start": "a shake of the best", "work_J_per_m2": 0.73}], "relaxed_slab_r2SCAN": {"slab_gap_eV": 1.38, "ionisation_energy_of_the_highest_filled_level_which_may_be_a_surface_state_eV": 5.98, "outermost_atoms_of_either_face": [{"element": "Se", "depth_ang": 0.0, "moved_outwards_ang": 0.18, "moved_sideways_ang": 0.14, "neighbours_ang": "2 Cd at 2.583, 1 Cd at 2.631", "bader_charge_e": -0.72}, {"element": "Cd", "depth_ang": 0.71, "moved_outwards_ang": -0.53, "moved_sideways_ang": 0.46, "neighbours_ang": "2 Se at 2.583, 1 Se at 2.600", "bader_charge_e": 0.75}, {"element": "Cd", "depth_ang": 2.23, "moved_outwards_ang": 0.12, "moved_sideways_ang": 0.0, "neighbours_ang": "1 Se at 2.631, 2 Se at 2.662, 1 Se at 2.697", "bader_charge_e": 0.78}, {"element": "Se", "depth_ang": 2.39, "moved_outwards_ang": -0.04, "moved_sideways_ang": 0.0, "neighbours_ang": "1 Cd at 2.600, 3 Cd at 2.664", "bader_charge_e": -0.8}], "structure": {"cell_ang": [[4.335, 0.0, 0.0], [0.0, 6.13, 0.0], [0.0, 0.0, 29.8]], "atoms_ang": ["Cd 4.335 6.588 6.782", "Se 2.167 1.670 6.070", "Cd 6.502 9.195 8.301", "Se 4.335 4.604 8.460", "Cd 8.669 12.292 10.624", "Se 6.502 7.703 10.547", "Cd 10.836 15.325 12.752", "Se 8.669 10.727 12.752", "Cd 13.004 18.390 14.919", "Se 10.836 13.792 14.919", "Cd 15.171 21.455 17.086", "Se 13.004 16.857 17.086", "Cd 17.338 24.552 19.214", "Se 15.171 19.963 19.291", "Cd 19.505 27.585 21.537", "Se 17.338 22.993 21.378", "Cd 21.673 31.108 23.056", "Se 19.505 26.189 23.768"]}}, "run_times": ["r²SCAN relaxation of the crystal, in VASP (2 atoms): 182 s on 16 vCPUs (AMD EPYC).", "a search of cuts and their faces on the learned potential PET-MAD (18 atoms): 105 s on 16 vCPUs (AMD EPYC).", "r²SCAN relaxation of a slab, in VASP (18 atoms): 891 s on 16 vCPUs (AMD EPYC).", "r²SCAN relaxation of a slab, from a shake, in VASP (18 atoms): 619 s on 16 vCPUs (AMD EPYC).", "r²SCAN single point of the closed cell, in VASP, 2 runs (18 atoms): 73 to 308 s each on 16 vCPUs (AMD EPYC).", "r²SCAN single point of a slab, in VASP, 3 runs (18 atoms): 449 to 1,208 s each on 16 vCPUs (AMD EPYC, Intel Xeon).", "r²SCAN single point of a partly opened cut, in VASP, 10 runs (18 atoms): 281 to 954 s each on 16 vCPUs (AMD EPYC, Intel Xeon).", "PBEsol relaxation of the crystal, in VASP (2 atoms): 34 s on 16 vCPUs (Intel Xeon).", "PBEsol single point of the closed cell, in VASP (18 atoms): 298 s on 16 vCPUs (AMD EPYC).", "PBEsol single point of a slab, in VASP, 2 runs (18 atoms): 532 to 583 s each on 16 vCPUs (AMD EPYC).", "PBEsol single point of a partly opened cut, in VASP (18 atoms): 164 s on 16 vCPUs (AMD EPYC).", "r²SCAN+rVV10 single point of the closed cell, in VASP (18 atoms): 580 s on 16 vCPUs (Intel Xeon).", "r²SCAN+rVV10 single point of a slab, in VASP, 2 runs (18 atoms): 601 to 1,643 s each on 16 vCPUs (AMD EPYC).", "r²SCAN+rVV10 single point of a partly opened cut, in VASP (18 atoms): 335 s on 16 vCPUs (AMD EPYC).", "HSE06 single point of the closed cell, in VASP (18 atoms): 825 s on 32 vCPUs (Intel Xeon).", "HSE06 single point of a slab, in VASP (18 atoms): 1,235 s on 32 vCPUs (AMD EPYC).", "a search of faces in a wider cell on the learned potential PET-MAD, 4 runs (36 to 72 atoms): 789 to 3,272 s each on 16 vCPUs (AMD EPYC).", "r²SCAN phonons and stiffness of the unstrained crystal, in VASP (32 atoms): 2,410 s on 32 vCPUs (AMD EPYC)."]}